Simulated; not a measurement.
{"material": "Fm-3m PrN(100) on I4₁/a CaZnF₄(001)", "family": "junctions of semiconductors and insulators", "design": {"substrate": "CaZnF4", "film": "PrN", "fit": 1}, "method": "One abrupt interface between two stoichiometric slabs in vacuum, at 0 K, with the film strained to the substrate. Indices are on the axes of each space group's standard setting. Each crystal was relaxed beforehand in r²SCAN+rVV10 in VASP. The learned potential PET-MAD ranked its faces and endings, and with D3 chose the arrangement, and but for magnetic metals and some other magnets set the film's thinning and inner displacements and each slab's far face, which DFT holds as they are. r²SCAN+rVV10 in our DFT code (PAW, 480 eV, dipole correction) relaxed up to 6 Å on each side of the interface, and the same atoms of each slab alone, for up to three pairs of endings. The values are those of the pair with the highest work of separation less the cost of its two cuts, which is the potential's less what the bare slabs gain in DFT. Band edges are those of the unstrained bulk crystals in HSE06, plus any spin–orbit shift from r²SCAN in VASP, lined up by the atoms' potentials in each slab's middle, and followed to the interface along any field there.", "check_against_measurements": {"summary": "The valence offsets were compared with published measurements on 103 pairs, whatever face was measured, and the conduction offsets on 40, many of them derived from measured gaps. They were 0.91 and 0.93 eV off (root mean square). Half of the valence offsets were within 0.38 eV, but 19 missed by over 1 eV, and the worst by 3.9 eV. Sorted afterwards, those with a face that is said to be made neutral by a partly filled plane, or with a warning of a field, did no better than predicting no change, and those with a gap of over 6 eV were about 1.2 eV off. The work and the dipole are unchecked. About a fifth of the library was added after this comparison: most of its magnets, ordered alloys and semimetals, every crystal of over 24 atoms, and those with Pr, Nd or a noble gas.", "properties": {"valence offset": {"bar": "missed, with a mean error in a change of 0.92 eV, against a bar of 0.35 and 1.76 for predicting no change", "least_change_taken_as_resolved": "0.95 eV"}, "conduction offset": {"bar": "missed, with a mean error in a change of 0.70 eV, against a bar of 0.35 and 1.42 for predicting no change", "least_change_taken_as_resolved": "0.95 eV"}}}, "known_limit": "Our DFT code often warns that a k-mesh, which is shifted off Γ, lacks the crystal's symmetry. For 107 bulk crystals with that warning, the HSE06 gaps were within 0.1 eV of VASP's. Its effect on the slabs is untested.", "warnings": ["The 4f electrons of Pr are held in the core, as for a trivalent atom, by pslibrary's PAW files with an added f projector that was set by agreement with VASP.", "In real PrN, 4f levels can lie inside this gap, which may then be narrower, and neither code has them.", "Nothing tests how far the two crystals would react in time, or whether this interface could be grown. Other faces, endings or oxygen contents can give very different values."], "caution": "Some of these results are doubtful; see the notes after them.", "substrate": {"formula": "CaZnF4", "space_group": "I4_1/a", "lattice_lengths_A": [5.239, 5.239, 10.921], "face": "(001)", "cells_in_the_ending": 1, "outer_planes_before_relaxing": "F₂, CaZn at 1.0 Å, F₂ at 2.0 Å, F₂ at 2.7 Å", "on_the_relaxed_bare_face": "each element's outermost atom lies at a depth of 0.0 Å for F, 0.8 Å for Zn and 1.0 Å for Ca", "hse06_gap_eV": 7.82, "r2scan_rvv10_gap_without_spin_orbit_coupling_eV": 6.02, "spin_orbit_coupling_included": true, "bare_ionisation_energy_eV": 10.39, "bare_electron_affinity_eV": 2.57}, "film": {"formula": "PrN", "space_group": "Fm-3m", "lattice_lengths_A": [5.202, 5.202, 5.202], "face": "(100)", "cells_in_the_ending": 1, "outer_planes_before_relaxing": "PrN, PrN at 2.6 Å", "on_the_relaxed_bare_face": "each element's outermost atom lies at a depth of 0.0 Å for Pr and 0.1 Å for N", "note": "The lattice lengths are the unstrained crystal's, and the bare levels the strained film's.", "hse06_gap_eV": 0.42, "r2scan_rvv10_gap_without_spin_orbit_coupling_eV": 0.06, "spin_orbit_coupling_included": true, "bare_ionisation_energy_eV": 3.71, "bare_electron_affinity_eV": 3.29}, "fit": "2 cells of PrN(100) on 1 of CaZnF₄(001), with [010] along [100], in 27.5 Å² and 78 atoms; the film is strained by +0.7% and +0.7% in the plane and −0.2% along its normal", "values": {"valence_offset_eV": 5.07, "conduction_offset_eV": -2.33, "work_of_separation_J_per_m2": 1.31, "shortest_distance_across_A": 2.07, "interface_dipole_eV": -1.61, "alignment": "straddling (type I), with the lower conduction edge in PrN and the higher valence edge in PrN"}, "standard_errors": {}, "definitions": {"valence_offset_eV": "The film's valence edge less the substrate's.", "conduction_offset_eV": "The film's conduction edge less the substrate's.", "work_of_separation_J_per_m2": "The energy to part the interface into two relaxed slabs, with the film still strained.", "shortest_distance_across_A": "The shortest distance between an atom of the substrate and one of the film.", "interface_dipole_eV": "How far joining raises the film's levels against the substrate's, from where a common vacuum level puts them."}, "search": ["the learned potential PET-MAD, with D3's dispersion, relaxed 32 placings, and has a work of separation of 1.46 J/m² for this one", "CaZnF₄ ends, before relaxing and in one cell of its face, in F₂, CaZn at 1.0 Å, F₂ at 2.0 Å, F₂ at 2.7 Å", "PrN ends, before relaxing and in one cell of its face, in PrN, PrN at 2.6 Å", "the potential has no spin, and was given La in place of Pr"], "other_endings": [], "bonding": "shortest distance across 2.07 Å (N–Zn, the film's atom first); contacts within 1.17 times their covalent radii and 0.7 Å of both atoms' shortest: N–Zn 3.6 per nm² at 2.07 Å, Pr–F 10.9 per nm² at 2.39–2.59 Å", "structure": {"cell_A": [[5.239, 0.0, 0.0], [0.0, 5.239, 0.0], [0.0, 0.0, 56.0]], "symbols": "F F Ca Zn F F F F Ca Zn F F F F Ca Zn F F F F Ca Zn F F F F Ca Zn F F F F Ca Zn F F F F Ca Zn F F Pr N Pr N Pr N Pr N Pr N Pr N Pr N Pr N Pr N Pr N Pr N Pr N Pr N Pr N Pr N Pr N Pr N Pr N", "substrate_atoms": 42, "positions_from_the_learned_potential_A": [[4.13, 3.94, 7.56], [1.11, 1.3, 7.56], [2.62, 2.62, 8.57], [5.24, 0.0, 8.37], [3.88, 0.94, 9.41], [1.35, 4.3, 9.41], [1.39, 1.71, 10.32], [3.85, 3.54, 10.32], [2.62, 0.0, 11.22], [5.24, 2.62, 11.28], [0.95, 4.0, 12.23], [4.29, 1.24, 12.23], [1.66, 1.27, 13.0], [3.57, 3.97, 13.0], [0.0, 0.0, 14.0], [2.62, 2.62, 14.0], [1.27, 3.57, 14.99], [3.97, 1.66, 14.99], [3.97, 4.28, 15.73], [1.27, 0.95, 15.73], [0.0, 2.62, 16.73], [2.62, 0.0, 16.73], [3.57, 1.35, 17.72], [1.66, 3.89, 17.72], [4.28, 3.89, 18.46], [0.95, 1.35, 18.46], [2.62, 2.62, 19.46], [0.0, 0.0, 19.46], [3.89, 0.95, 20.45], [1.35, 4.28, 20.45], [1.41, 1.63, 21.26], [3.77, 3.56, 21.32], [2.57, 5.22, 22.28], [5.18, 2.52, 22.04], [0.81, 3.96, 23.0], [4.38, 1.13, 23.1], [1.82, 1.07, 24.37], [3.27, 3.92, 24.55], [5.24, 5.08, 24.75], [2.5, 2.51, 25.65], [0.57, 3.09, 25.49], [3.96, 1.15, 25.91], [0.02, 2.52, 48.44], [0.02, 5.13, 48.34], [0.02, 5.14, 45.89], [0.02, 2.52, 45.98], [0.02, 2.52, 43.28], [0.02, 5.14, 43.28], [0.02, 5.14, 40.68], [2.64, 5.14, 40.68], [0.02, 2.52, 38.08], [0.02, 5.14, 38.08], [0.02, 5.14, 35.49], [2.64, 5.14, 35.49], [0.02, 2.52, 32.89], [0.02, 5.14, 32.89], [0.02, 5.12, 30.28], [5.24, 2.51, 30.29], [5.22, 2.46, 27.71], [0.23, 5.14, 27.9], [2.64, 5.14, 48.44], [2.64, 2.51, 48.34], [2.64, 2.52, 45.89], [2.64, 5.14, 45.98], [2.64, 5.14, 43.28], [2.64, 2.52, 43.28], [2.64, 2.52, 40.68], [0.02, 2.52, 40.68], [2.64, 5.14, 38.08], [2.64, 2.52, 38.08], [2.64, 2.52, 35.49], [0.02, 2.52, 35.49], [2.64, 5.14, 32.89], [2.64, 2.52, 32.89], [2.62, 2.51, 30.27], [2.67, 5.16, 30.23], [2.61, 5.12, 27.7], [2.56, 2.63, 27.72]], "relaxed_positions_A": [[4.13, 3.94, 7.56], [1.11, 1.3, 7.56], [2.62, 2.62, 8.57], [5.24, 0.0, 8.37], [3.88, 0.94, 9.41], [1.35, 4.3, 9.41], [1.39, 1.71, 10.32], [3.85, 3.54, 10.32], [2.62, 0.0, 11.22], [5.24, 2.62, 11.28], [0.95, 4.0, 12.23], [4.29, 1.24, 12.23], [1.66, 1.27, 13.0], [3.57, 3.97, 13.0], [0.0, 0.0, 14.0], [2.62, 2.62, 14.0], [1.27, 3.57, 14.99], [3.97, 1.66, 14.99], [3.97, 4.28, 15.73], [1.27, 0.95, 15.73], [0.0, 2.62, 16.73], [2.62, 0.0, 16.73], [3.57, 1.35, 17.72], [1.66, 3.89, 17.72], [4.28, 3.89, 18.46], [0.95, 1.35, 18.46], [2.62, 2.62, 19.46], [0.0, 0.0, 19.46], [3.89, 0.95, 20.45], [1.35, 4.28, 20.45], [1.4, 1.63, 21.23], [3.79, 3.55, 21.28], [2.58, 5.22, 22.3], [5.19, 2.54, 22.09], [0.79, 4.02, 22.98], [4.36, 1.14, 23.1], [1.81, 1.11, 24.26], [3.27, 3.94, 24.43], [5.24, 5.11, 24.77], [2.5, 2.55, 25.6], [0.56, 3.09, 25.43], [3.89, 1.15, 25.87], [0.01, 2.53, 48.36], [0.01, 5.15, 48.25], [0.01, 5.15, 45.81], [0.01, 2.54, 45.9], [0.01, 2.53, 43.19], [0.01, 5.15, 43.19], [0.01, 5.15, 40.6], [2.63, 5.15, 40.6], [0.01, 2.53, 38.0], [0.01, 5.15, 38.0], [0.01, 5.15, 35.4], [2.63, 5.15, 35.4], [0.01, 2.53, 32.81], [0.01, 5.15, 32.81], [-0.0, 5.13, 30.21], [5.22, 2.53, 30.21], [5.2, 2.48, 27.65], [0.2, 5.17, 27.8], [2.63, 5.15, 48.36], [2.63, 2.53, 48.25], [2.63, 2.53, 45.81], [2.63, 5.16, 45.9], [2.63, 5.15, 43.19], [2.63, 2.53, 43.19], [2.63, 2.53, 40.6], [0.01, 2.53, 40.6], [2.63, 5.15, 38.0], [2.63, 2.53, 38.0], [2.63, 2.53, 35.4], [0.01, 2.53, 35.4], [2.63, 5.15, 32.81], [2.63, 2.53, 32.81], [2.61, 2.53, 30.21], [2.66, 5.17, 30.16], [2.6, 5.14, 27.67], [2.57, 2.66, 27.67]], "largest_force_eV_per_A": 0.04}, "notes_on_the_results": {"warnings": ["r²SCAN all but closes PrN's gap, so its edges are less sure."]}, "run_times": ["structure search with the learned potential PET-MAD and D3 (78 atoms): 155 s on 16 vCPUs (AMD EPYC).", "r²SCAN+rVV10 potentials and edges of a bulk crystal in our DFT code, 2 runs (2 to 12 atoms): 4 to 9 s each on 16 vCPUs (AMD EPYC).", "HSE06 band edges of a bulk crystal in our DFT code (12 atoms): 11 s on 16 vCPUs (AMD EPYC).", "HSE06 band edges of a bulk crystal in our DFT code (2 atoms): 28 s on 16 vCPUs (AMD EPYC).", "r²SCAN+rVV10 relaxation of a slab in our DFT code, 3 runs (36 to 78 atoms): 51 to 472 s each on 16 vCPUs (Intel Xeon).", "r²SCAN+rVV10 single point of a slab in our DFT code, 3 runs (36 to 78 atoms): 31 to 91 s each on 16 vCPUs (Intel Xeon)."]}